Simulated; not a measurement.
{"formula": "Y3AsO7", "space_group": "Cmcm", "property": "phonon spectrum", "method": {"name": "harmonic phonons by finite displacements in r²SCAN", "program": "Our DFT code for the forces and phonopy 4.13 for the interpolation, with our own scripts for the force constants and sums", "known_error": "In our tests of r²SCAN, 11 of 136 crystals with a measured structure had an imaginary mode, and in 7 crystals whose lowest mode was at 20i to 73i cm⁻¹, VASP's lay within 9 cm⁻¹ of it."}, "notes": ["The force constants are from frozen waves at 6 distinct wavevectors, on a superlattice that is at least 12 Å across.", "The LO–TO splitting is from Born charges and ε∞ found by perturbation theory in our DFT code with r²SCAN.", "The zone's boundary is listed only where a wave doubles the cell.", "The dispersion's lines are in the reciprocal axes of the conventional cell, and run from Γ up to the wave that doubles the primitive cell. A point with * is interpolated, which is least sure for the lowest branches, and can make a real mode imaginary. At ζ = 0 the longitudinal modes have their shift for that direction.", "A negative frequency is an imaginary one.", "Wavevectors q are in the reciprocal axes of the conventional cell. After ≡ comes the shortest equivalent one.", "The remaining notes are on the crystal's structure and ground state.", "The gap in r²SCAN is typically 20 to 30% too narrow, by our tests."], "caution": "Some of these results are doubtful; see the notes after them.", "structure": {"cell": {"a": 7.271, "b": 10.278, "c": 7.287}, "sites": [["Y", "4a", 0, 0, 0], ["Y", "8g", 0.2334, 0.2683, 0.25], ["As", "4b", 0, 0.5, 0], ["O", "4c", 0, 0.1363, 0.25], ["O", "4c", 0, 0.4428, 0.25], ["O", "4c", 0, 0.8704, 0.25], ["O", "16h", 0.183, 0.3795, 0.5289]], "relaxed_in": "r²SCAN", "starting_structure": "a guess, made by putting other elements into another crystal's structure, and relaxing or resizing it with learned potentials"}, "values": {"has_imaginary_modes": true, "most_imaginary_frequency_cm-1": -31, "most_imaginary_at": "Γ", "highest_frequency_cm-1": 751, "optical_frequencies_at_gamma_cm-1": [-31, 11, 126, 128, 129, 134, 146, 157, 167, 173, 178, 183, 186, 202, 203, 208, 226, 231, 236, 253, 254, 255, 281, 292, 307, 313, 319, 338, 344, 347, 361, 367, 377, 392, 399, 404, 404, 404, 412, 416, 423, 442, 455, 469, 489, 497, 507, 513, 515, 522, 544, 544, 549, 570, 572, 579, 628, 632, 651, 663, 670, 713, 751], "frequencies_at_zone_boundary_cm-1": {"q = (1, 0, 0) ≡ (0, 1, 0)": [-28, 52, 64, 120, 124, 129, 129, 132, 134, 145, 147, 159, 170, 173, 179, 182, 194, 195, 210, 215, 226, 228, 247, 254, 270, 295, 303, 318, 319, 321, 328, 328, 330, 357, 384, 385, 392, 395, 402, 409, 409, 422, 428, 433, 434, 465, 476, 477, 478, 515, 517, 523, 530, 538, 549, 563, 571, 576, 597, 622, 654, 681, 701, 710, 722, 743], "q = (0, 0, 1/2)": [-13, -13, 97, 97, 101, 101, 144, 144, 145, 145, 158, 158, 168, 168, 195, 195, 206, 206, 212, 212, 221, 221, 249, 249, 282, 282, 287, 287, 308, 308, 355, 355, 377, 377, 388, 388, 390, 390, 409, 409, 417, 417, 440, 440, 449, 449, 482, 482, 501, 501, 522, 522, 543, 543, 558, 558, 613, 613, 615, 615, 637, 637, 654, 654, 741, 741], "q = (1, 0, 1/2) ≡ (0, 1, 1/2)": [16, 16, 107, 107, 132, 132, 132, 132, 145, 145, 157, 157, 178, 178, 189, 189, 192, 192, 210, 210, 237, 237, 253, 253, 279, 279, 291, 291, 311, 311, 341, 341, 370, 370, 378, 378, 382, 382, 409, 409, 416, 416, 428, 428, 446, 446, 471, 471, 472, 472, 517, 517, 542, 542, 571, 571, 597, 597, 606, 606, 653, 653, 686, 686, 744, 744], "q = (1/2, 1/2, 0)": [60, 63, 79, 98, 100, 108, 112, 141, 147, 153, 157, 162, 170, 172, 176, 180, 194, 208, 214, 218, 240, 243, 243, 256, 270, 291, 293, 307, 309, 320, 330, 341, 343, 348, 376, 380, 382, 395, 407, 408, 409, 416, 433, 445, 450, 469, 475, 486, 490, 496, 517, 531, 537, 544, 551, 568, 571, 579, 591, 643, 646, 658, 676, 717, 722, 747], "q = (1/2, 1/2, 1/2)": [64, 64, 96, 96, 124, 124, 126, 126, 136, 136, 170, 170, 176, 176, 192, 192, 200, 200, 220, 220, 248, 248, 253, 253, 256, 256, 288, 288, 322, 322, 332, 332, 357, 357, 382, 382, 390, 390, 402, 402, 416, 416, 441, 441, 453, 453, 467, 467, 481, 481, 527, 527, 546, 546, 567, 567, 594, 594, 617, 617, 643, 643, 680, 680, 743, 743]}, "dispersion_cm-1": {"(ζ, 0, 0)": {"ζ = 0": [0, 0, 0, 11, 70, 126, 128, 129, 134, 146, 157, 167, 173, 183, 186, 195, 202, 203, 226, 231, 236, 251, 253, 254, 255, 281, 292, 307, 313, 320, 338, 344, 347, 361, 367, 377, 392, 400, 404, 404, 404, 412, 416, 442, 455, 469, 489, 497, 505, 507, 513, 522, 543, 544, 544, 570, 572, 579, 602, 628, 632, 663, 670, 713, 718, 751], "ζ = 1/2*": [67, 71, 80, 91, 92, 109, 127, 139, 142, 142, 156, 159, 162, 175, 178, 181, 199, 211, 221, 229, 233, 234, 248, 258, 275, 288, 294, 301, 305, 324, 331, 335, 341, 346, 379, 383, 387, 396, 400, 407, 415, 415, 430, 431, 456, 478, 479, 483, 488, 494, 515, 537, 538, 544, 546, 552, 570, 590, 591, 631, 648, 675, 682, 712, 719, 747], "ζ = 1": [-28, 52, 64, 120, 124, 129, 129, 132, 134, 145, 147, 159, 170, 173, 179, 182, 194, 195, 210, 215, 226, 228, 247, 254, 270, 295, 303, 318, 319, 321, 328, 328, 330, 357, 384, 385, 392, 395, 402, 409, 409, 422, 428, 433, 434, 465, 476, 477, 478, 515, 517, 523, 530, 538, 549, 563, 571, 576, 597, 622, 654, 681, 701, 710, 722, 743]}, "(0, ζ, 0)": {"ζ = 0": [-31, 0, 0, 0, 11, 126, 128, 132, 134, 146, 157, 167, 173, 178, 183, 186, 202, 203, 208, 226, 236, 253, 254, 255, 263, 281, 293, 308, 313, 319, 338, 344, 347, 365, 377, 392, 399, 404, 404, 404, 412, 416, 423, 425, 442, 455, 489, 497, 507, 513, 515, 522, 534, 544, 549, 570, 572, 579, 594, 628, 651, 663, 670, 713, 713, 751], "ζ = 1/2*": [-19, 25, 66, 73, 116, 120, 127, 132, 132, 151, 157, 159, 163, 170, 173, 184, 189, 194, 215, 216, 224, 244, 252, 257, 283, 292, 294, 310, 316, 324, 335, 339, 345, 351, 380, 390, 391, 400, 404, 410, 412, 414, 422, 425, 453, 453, 473, 493, 495, 509, 519, 522, 540, 540, 544, 566, 572, 580, 590, 627, 644, 675, 695, 706, 719, 747], "ζ = 1": [-28, 52, 64, 120, 124, 129, 129, 132, 134, 145, 147, 159, 170, 173, 179, 182, 194, 195, 210, 215, 226, 228, 247, 254, 270, 295, 303, 318, 319, 321, 328, 328, 330, 357, 384, 385, 392, 395, 402, 409, 409, 422, 428, 433, 434, 465, 476, 477, 478, 515, 517, 523, 530, 538, 549, 563, 571, 576, 597, 622, 654, 681, 701, 710, 722, 743]}, "(0, 0, ζ)": {"ζ = 0": [-31, 0, 0, 0, 11, 126, 128, 129, 134, 146, 157, 169, 173, 178, 183, 186, 202, 203, 208, 226, 231, 236, 253, 254, 255, 292, 307, 313, 318, 319, 341, 347, 361, 367, 377, 392, 399, 399, 404, 404, 412, 416, 423, 442, 455, 469, 489, 497, 507, 513, 515, 522, 533, 544, 549, 570, 572, 579, 628, 632, 636, 651, 663, 676, 713, 751], "ζ = 1/4*": [-26, 12, 53, 53, 84, 121, 134, 136, 137, 145, 156, 156, 176, 177, 187, 200, 203, 206, 212, 217, 218, 229, 246, 261, 265, 280, 301, 302, 307, 331, 338, 355, 361, 376, 382, 388, 396, 398, 404, 412, 413, 417, 425, 443, 452, 464, 481, 491, 497, 512, 521, 532, 535, 539, 544, 573, 585, 591, 625, 633, 634, 651, 656, 659, 726, 749], "ζ = 1/2": [-13, -13, 97, 97, 101, 101, 144, 144, 145, 145, 158, 158, 168, 168, 195, 195, 206, 206, 212, 212, 221, 221, 249, 249, 282, 282, 287, 287, 308, 308, 355, 355, 377, 377, 388, 388, 390, 390, 409, 409, 417, 417, 440, 440, 449, 449, 482, 482, 501, 501, 522, 522, 543, 543, 558, 558, 613, 613, 615, 615, 637, 637, 654, 654, 741, 741]}}, "density_of_states": {"bin_width_cm-1": 40, "percent_of_modes": [1, 3, 5, 8, 9, 7, 6, 6, 6, 7, 8, 6, 4, 7, 5, 2, 4, 2, 3], "percent_imaginary": 0.2}, "mean_frequency_cm-1": null, "zero_point_energy_meV_per_atom": null, "vibrational_entropy_J_per_K_mol_atoms": null, "isochoric_heat_capacity_J_per_K_mol_atoms": null}, "ground_state": {"method": "r²SCAN", "program": "our DFT code", "energy_above_hull_meV_per_atom": 33, "magnetic_order": "none"}, "notes_on_the_results": {"notes": ["There are imaginary modes at 3 of the 6 wavevectors that were calculated. The lowest calculated mode is 31i cm⁻¹ at Γ. It has 84% of its kinetic energy on Y and 12% on O, and moves the atoms mostly along a. Y moves furthest. So the crystal would distort at 0 K, unless zero-point motion prevents it. Heat can make such a structure stable, which harmonic phonons can't show.", "The optical frequencies at Γ are without the shift of the longitudinal modes, which takes none above the highest.", "The sums over the modes don't count as values, since they need every mode to be real. With every imaginary mode, which is 0.2% of all, taken as a real one of the same size, the sums over the zone give a mean frequency of 360 cm⁻¹, a zero-point energy of 66.9 meV per atom, and at 298 K an entropy of 19.0 and a heat capacity of 19.0 J/(K·mol of atoms)."]}, "run_times": {"this_property": ["Our DFT code, r²SCAN single point (22 atoms, 4×4×4 k-mesh): 19 s on 4 vCPUs (AMD EPYC).", "Our DFT code, r²SCAN single point, 92 runs: from 8 s (22 atoms, 4×4×4 k-mesh) to 32 s (44 atoms, 32 k-points) on 16 vCPUs (AMD EPYC), summing to 27 min.", "Our DFT code, r²SCAN DFPT permittivity and Born charges with their ground state (22 atoms, 48 k-points, further k-points of its own for the field's response): 15 s on 16 vCPUs (AMD EPYC).", "phonopy, phonon spectrum and thermal properties from given force constants (22 atoms): 5 s on 4 vCPUs (AMD EPYC).", "phonopy, phonon density of states from given force constants (22 atoms): 3 s on 4 vCPUs (AMD EPYC).", "phonopy, phonon dispersion from given force constants (22 atoms): 2 s on 4 vCPUs (AMD EPYC).", "Together these used 7.4 vCPU-hours."]}}